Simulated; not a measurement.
{"property": "nucleation of a metal on a surface: a small cluster, flat against heaped", "metal": "Bi", "atoms": 2, "substrate": "Cu(100)", "series": ["Bi clusters on Cu(100), by the number of atoms", "Clusters of 2 atoms on Cu(100), by the metal", "Clusters of 2 Bi atoms, by the substrate"], "slab": "The slab was cut from the bulk crystal, and its lowest 32 atoms are held. Its cell has 80 atoms.", "method": "Plane-wave PAW DFT, with a dipole correction, a 3×3 k-mesh and 0.15 eV of Gaussian smearing, from which the energies are extrapolated to none. r²SCAN+rVV10 (cutoff 450 eV) chose the structures. RPBE (420 eV) and PBEsol (420 eV) relaxed those again wherever they give a value, with no wider search. Each of these has its own lattice constant. In the DFT code each final energy had a search for lower electronic states with collinear spins, which doesn't try every magnetic order. There is no spin–orbit, zero-point or thermal term, and no vibrations were calculated. The free atom is in each method's lowest state, which needn't be the real atom's.", "search": "The learned potentials PET-MAD-S v1.6.0 and PET-OMat-S v1.0.0 (with D3) relaxed 200 random, grown and altered starts, and any that split or came within 4.3 Å of its periodic image was dropped. r²SCAN+rVV10 at 450 eV on a 2×2 k-mesh shifted off Γ began to relax 4 of their low structures, and went on with 1, of which 1 had the full settings. A potential also chose some of the relaxations' steps, but every structure here ends on DFT's own forces (at most 0.06 eV/Å, or 0.08 in the other relaxed methods).", "definitions": "A cluster is heaped if an atom sits on top of others, or stands over 1.2 Å above one and clearly further from the slab, so an upright one counts. Any other is called flat, and can be tilted, puckered or even three-dimensional. Either may be a saddle. One under which a bond of the slab has parted counts apart, as reacted. Reactions, alloying and defects weren't searched for. But for their difference, the energies are of the lower of flat and heaped, and a positive binding is a gain.", "known_errors": "This method missed our own marks against measurements. In r²SCAN+rVV10, dimers' binding on metals had a median error of 47% (0.09 eV; always guessing the measured median gives 34%), too strong in 6 of 14, with the right sign in 10 of 11 changes over 0.1 eV. Lone atoms' binding, nearly all on metals, had a median error of 26% (0.53 eV; always guessing the measured median gives 15%), too strong in 21 of 26, with the right sign in 48 of 62 changes over 0.1 eV. Whether the flat cluster of six is the lower gave the observed wetting in 50 of 59 pairs, and wrongly said 'wets' in 9 and 'does not wet' in 0, while guessing that metals alone are wetted gets 50. No nitride, silica or passivated face was among these. A search of twice the effort from another seed, on 25 random pairs of this sort, ended over 0.1 eV lower for 8 of 129 structures and as much higher for 1 (by at most 1.2 eV, or 11% of that one's binding against free atoms). It found 6 forms that the first hadn't, and missed 3. With a denser mesh (and a metal one layer thicker) or a wider sheet, the binding per atom of 12 clusters of four against free atoms moved by at most 0.09 eV (2%). Heaped less flat moved by at most 0.11 eV (10% of its mean size), but for one case whose new search missed the lowest heap, by 2.0 eV.", "energies_eV": {"binding per atom, against lone adatoms": {"r²SCAN+rVV10": 0.09, "RPBE": 0.1, "PBEsol": 0.12}, "binding of the last atom, against a lone adatom": {"r²SCAN+rVV10": 0.19, "RPBE": 0.21, "PBEsol": 0.23}, "binding per atom, against free atoms": {"r²SCAN+rVV10": 3.48, "RPBE": 2.78, "PBEsol": 3.78}}, "agreement_on_the_sign": {"binding per atom, against lone adatoms": "all 3 methods agree"}, "forms_not_found": {"heaped": "The potentials' search gave no heaped structure, so DFT tried none."}, "structures_in_r²SCAN+rVV10": {"surface_cell_ang": [[10.07, 0.0], [0.0, 10.07]], "flat": {"shape": "a line", "raised_atoms": 0, "distances_between_neighbours_ang": [3.07], "each_atom's_nearest_in_the_slab_ang": ["Cu 2.63, Cu 2.63, Cu 2.81, Cu 2.81", "Cu 2.63, Cu 2.63, Cu 2.81, Cu 2.81"], "heights_over_the_clean_slab's_highest_atom_but_H_ang": [2.06, 2.06], "largest_move_of_a_slab_atom_but_H_ang": 0.13, "bader_charge_e": 0.16, "atoms'_Hirshfeld_moments_muB": [0.0, 0.0], "moment_of_the_cell_muB": 0.0, "work_function_eV": 4.37, "binding_within_the_cluster_lifted_off_and_frozen_eV": 1.77, "binding_of_that_frozen_cluster_to_the_slab_eV": 5.18, "distance_to_its_periodic_image_ang": 7.0, "atoms_from_its_middle_ang": ["Bi 0.00 -1.54 0.00", "Bi 0.00 1.54 0.00"], "nearest_slab_atoms_ang": ["Cu 1.31 -2.55 -2.04", "Cu -1.31 -2.55 -2.04", "Cu 1.31 2.55 -2.04", "Cu -1.31 2.55 -2.04", "Cu -1.32 0.00 -1.94", "Cu 1.32 0.00 -1.94"]}}, "lone_adatom": {"binding_against_the_free_atom_eV": {"r²SCAN+rVV10": 3.38, "RPBE": 2.67, "PBEsol": 3.66}, "in_r²SCAN+rVV10": {"each_atom's_nearest_in_the_slab_ang": ["Cu 2.63, Cu 2.63, Cu 2.63, Cu 2.63"], "heights_over_the_clean_slab's_highest_atom_but_H_ang": [1.93], "largest_move_of_a_slab_atom_but_H_ang": 0.07, "bader_charge_e": 0.07, "atoms'_Hirshfeld_moments_muB": [0.0], "moment_of_the_cell_muB": 0.0, "work_function_eV": 4.51}}, "free_atom's_unpaired_electrons": {"r²SCAN+rVV10": 3.0, "RPBE": 3.0, "PBEsol": 3.0}, "clean_slab_in_r²SCAN+rVV10": {"work_function_eV": 4.6}, "run_times": ["search for a cluster's structures on the learned potential PET-MAD-S v1.6.0, 2 runs (81 to 82 atoms): 144 to 513 s each on 8 vCPUs (AMD EPYC).", "search for a cluster's structures on the learned potential PET-OMat-S v1.0.0, 2 runs (81 to 82 atoms): 58 to 137 s each on 8 vCPUs (AMD EPYC, Intel Xeon).", "r²SCAN+rVV10 points of a first look at a cluster (first steps chosen on PET-MAD-S v1.6.0, corrected to them), in the DFT code, 3 runs (81 to 82 atoms): 123 to 183 s each on 8 vCPUs (AMD EPYC 9755, Intel Xeon).", "r²SCAN+rVV10 points of a first look at a cluster (first steps chosen on PET-OMat-S v1.0.0, corrected to them), in the DFT code, 2 runs (82 atoms): 76 to 84 s each on 8 vCPUs (AMD EPYC).", "r²SCAN+rVV10 points that relax a cluster, with the search for lower states (first steps chosen on PET-MAD-S v1.6.0, corrected to them), in the DFT code, 2 runs (81 to 82 atoms): 879 to 981 s each on 16 vCPUs (AMD EPYC 9755, Intel Xeon).", "RPBE points that relax a cluster, with the search for lower states (first steps chosen on PET-MAD-S v1.6.0, corrected to them), in the DFT code, 2 runs (81 to 82 atoms): 415 to 496 s each on 16 vCPUs (Intel Xeon).", "PBEsol points that relax a cluster, with the search for lower states (first steps chosen on PET-MAD-S v1.6.0, corrected to them), in the DFT code, 2 runs (81 to 82 atoms): 348 to 639 s each on 16 vCPUs (Intel Xeon).", "r²SCAN+rVV10 single points of a cluster lifted off its slab, with the search for lower states, in the DFT code (2 atoms): 30 s on 8 vCPUs (AMD EPYC).", "r²SCAN+rVV10 relaxation of a bulk metal in the DFT code (1 atoms): 8 s on 8 vCPUs (AMD EPYC).", "r²SCAN+rVV10 relaxation of a clean slab (80 atoms): 418 s on 16 vCPUs (AMD EPYC).", "test of whether clusters break a slab's bonds, on the learned potential PET-MAD-S v1.6.0 (84 atoms): 171 s on 4 vCPUs (AMD EPYC).", "test of whether clusters break a slab's bonds, on the learned potential PET-OMat-S v1.0.0 (84 atoms): 89 s on 4 vCPUs (AMD EPYC).", "RPBE relaxation of a bulk metal in the DFT code (1 atoms): 6 s on 8 vCPUs (AMD EPYC).", "RPBE relaxation of a clean slab, 2 runs (80 atoms): 22 to 231 s each on 16 vCPUs (AMD EPYC).", "PBEsol relaxation of a bulk metal in the DFT code (1 atoms): 7 s on 8 vCPUs (AMD EPYC).", "PBEsol relaxation of a clean slab, 2 runs (80 atoms): 21 to 212 s each on 16 vCPUs (AMD EPYC).", "r²SCAN+rVV10 single point of a clean slab, with the search for lower states, in the DFT code (80 atoms): 384 s on 16 vCPUs (AMD EPYC).", "r²SCAN+rVV10 states of a free atom in the DFT code (1 atoms): 44 s on 8 vCPUs (AMD EPYC).", "RPBE single point of a clean slab, with the search for lower states, in the DFT code (80 atoms): 235 s on 16 vCPUs (AMD EPYC).", "RPBE states of a free atom in the DFT code (1 atoms): 14 s on 8 vCPUs (AMD EPYC).", "PBEsol single point of a clean slab, with the search for lower states, in the DFT code (80 atoms): 212 s on 16 vCPUs (AMD EPYC).", "PBEsol states of a free atom in the DFT code (1 atoms): 13 s on 8 vCPUs (AMD EPYC)."]}